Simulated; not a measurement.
{"subject": "Segregation of H to the Σ17 (530)[001] symmetric tilt boundary of Mo (bcc)", "series": ["Guests at the Σ17 (530)[001] symmetric tilt boundary of Mo (bcc), in which the guest changes", "H at the grain boundaries of Mo (bcc), in which the boundary changes", "H at the Σ17 (530)[001] symmetric tilt boundary of bcc metals, in which the host changes"], "method": "Plane-wave PAW r²SCAN, at a cutoff of 510 eV, with no spin–orbit coupling, zero-point energy or entropy. The periodic cell has 144 sites and one guest for every 0.87 nm² of the boundary, 9.5 Å from its images. Its size is fixed, and its second boundary, whose atoms are held, is 13.2 Å away. The learned potential PET-MAD proposed forms at the boundary from 62 starts. r²SCAN relaxed 9 of those forms, mostly the likeliest to be lowest. The perfect crystal, in a cell of 128 sites, was searched likewise. The starts had the guest both on sites and in holes, and an atom that it replaces goes to the perfect crystal. A guest beside a vacancy wasn't tried, and a large one may lie lower there. Relaxations ran to 0.015 eV/Å, looser than the program's default, on 4 k-points with a Gaussian smearing of 0.25 eV. Each energy is a single point on 25 k-points, at a smearing of 0.15 eV, with a search for lower electronic states, extrapolated to no smearing. In those the program solves a few k-points and interpolates to the rest, which isn't its default, and the search's trials take a coarser mesh. The other cells' meshes are about as dense. The other methods are such single points on r²SCAN's lowest structures, scaled to their own volume of Mo: PBEsol (480 eV, lengths × 0.9932) and RPBE (480 eV, lengths × 1.008). Neighbours are an element's atoms up to 1.25 times as far as its nearest. A segregation energy is a form's energy less that of the guest's lowest form in the perfect crystal, so a negative one means that the boundary binds it. Whether the guest would dissolve or precipitate isn't tested.", "known_errors": "In our tests on 14 cases in metals, twice the area moved the lowest segregation energy by 0.04 eV on average (6% of the mean size, and at most 0.20 eV), and the change in the work of separation by 0.05 eV on average (5% of the mean size, and at most 0.39 eV). Harder searches on other potentials found a form over 0.05 eV lower, in the bulk or at the boundary, in none of 40 random cases, and on the faces in 1 of 40.", "lab_check": "This sort missed its lab check, of segregation energies in metals. Differences between guests' enthalpies in one metal were off by 0.43 eV, or 139% of their measured size. The median of three of our higher-energy boundaries stood for a polycrystal. Ours is the lowest site's energy at 0 K, while a measurement is made hot, and averages over many sites.", "clean_boundary": {"method": "r²SCAN", "crystal": "bcc", "sigma": 17, "disorientation_deg": 28.07, "energy_J_m2": 2.053, "excess_volume_A": 0.22, "work_of_separation_J_m2": 4.55, "roomiest_hole_radius_A": 2.0, "roomiest_hole_radius_in_the_bulk_A": 1.76, "repeat_in_coincidence_cells": 1, "found_by": "A search of 2,924 trials on interatomic potentials, ranked by the learned PET-MAD, varied the grains' slide, the boundary's number of atoms and its repeat, at the crystal's composition. r²SCAN relaxed the lowest candidates, and this is the lowest of those that ended soundly, or the simplest that ties with it."}, "in_the_perfect_crystal": [{"form": "interstitial", "r²SCAN": {"nearest_site_of_the_clean_cell_A": 1.76, "guest_to_neighbours_A": {"Mo": [1.83, 1.83, 1.83, 1.83]}, "guest_Voronoi_volume_A3": 8.8, "largest_move_of_the_host_A": 0.07, "guest_Bader_charge_e": -0.56}}], "at_the_boundary": [{"form": "interstitial, 1.0 Å from the plane", "such_places_per_nm2": 6.91, "r²SCAN": {"nearest_site_of_the_clean_cell_A": 1.86, "guest_to_neighbours_A": {"Mo": [1.97, 2.03, 2.06, 2.06, 2.13]}, "guest_Voronoi_volume_A3": 10.0, "largest_move_of_the_host_A": 0.21, "guest_Bader_charge_e": -0.49, "segregation_energy_eV": -0.81}}, {"form": "interstitial, on the plane", "such_places_per_nm2": 6.91, "r²SCAN": {"nearest_site_of_the_clean_cell_A": 1.86, "guest_to_neighbours_A": {"Mo": [1.93, 1.96, 2.04, 2.06, 2.33]}, "guest_Voronoi_volume_A3": 10.2, "largest_move_of_the_host_A": 0.17, "guest_Bader_charge_e": -0.5, "segregation_energy_eV": -0.78}}, {"form": "interstitial, on the plane", "such_places_per_nm2": 6.91, "r²SCAN": {"nearest_site_of_the_clean_cell_A": 1.77, "guest_to_neighbours_A": {"Mo": [1.9, 1.92, 1.94, 1.95]}, "guest_Voronoi_volume_A3": 10.4, "largest_move_of_the_host_A": 0.2, "guest_Bader_charge_e": -0.52, "segregation_energy_eV": -0.69}}, {"form": "interstitial, 0.2 Å from the plane", "such_places_per_nm2": 6.91, "r²SCAN": {"nearest_site_of_the_clean_cell_A": 1.75, "guest_to_neighbours_A": {"Mo": [1.99, 2.0, 2.02, 2.03, 2.47]}, "guest_Voronoi_volume_A3": 10.0, "largest_move_of_the_host_A": 0.26, "guest_Bader_charge_e": -0.45, "segregation_energy_eV": -0.66}}, {"form": "interstitial, 2.2 Å from the plane", "such_places_per_nm2": 6.91, "r²SCAN": {"nearest_site_of_the_clean_cell_A": 1.63, "guest_to_neighbours_A": {"Mo": [1.96, 1.98, 1.99, 2.1, 2.21]}, "guest_Voronoi_volume_A3": 9.9, "largest_move_of_the_host_A": 0.4, "guest_Bader_charge_e": -0.49, "segregation_energy_eV": -0.65}}, {"form": "interstitial, 1.2 Å from the plane", "such_places_per_nm2": 6.91, "r²SCAN": {"nearest_site_of_the_clean_cell_A": 1.59, "guest_to_neighbours_A": {"Mo": [1.9, 1.91, 1.93, 1.96]}, "guest_Voronoi_volume_A3": 10.5, "largest_move_of_the_host_A": 0.44, "guest_Bader_charge_e": -0.53, "segregation_energy_eV": -0.62}}], "lowest_form": {"segregation_energy_eV": {"r²SCAN": -0.81, "PBEsol": -0.86, "RPBE": -0.78}, "agreement": "The methods agree on the sign. In r²SCAN, PBEsol and RPBE the boundary binds the guest. They span 0.08 eV, or 9% of the largest."}, "cohesion": {"method": "The cell is parted at the weakest cut that was found for the clean boundary (others may be as weak) by 13 Å of vacuum, with a dipole correction, and relaxed. The change in the work of separation is the guest's energy on the faces less that in its lowest form at the boundary (Rice and Wang's measure), so a positive one strengthens it and a negative one embrittles it. This is ideal brittle parting, with no plasticity, and it matters only as far as the guest gathers there. r²SCAN relaxed 4 of the potential's forms on the faces.", "lab_check": "This sort passed its lab check, of the sign of a guest's effect on cohesion in metals. Most of those measurements are loose, and the size of the change is unchecked.", "with_the_guest_in_its_lowest_form_on_or_just_under_either_face": {"form": "added, 0.3 Å beyond the outermost plane of a face", "r²SCAN": {"guest_to_neighbours_A": {"Mo": [1.94, 2.03, 2.04]}, "largest_move_of_the_host_A": 0.04, "guest_Bader_charge_e": -0.51, "change_in_work_function_eV": -0.05, "segregation_energy_eV": -1.43}, "change_in_work_of_separation_eV_per_guest": {"r²SCAN": -0.62, "PBEsol": -0.53, "RPBE": -0.59}, "at_this_coverage": {"r²SCAN": {"J_m2": -0.11, "percent_of_the_clean_work": -2.5}}, "agreement": "The methods agree on the sign. In r²SCAN, PBEsol and RPBE it lowers the work of separation of the boundary. They span 0.09 eV, or 15% of the largest."}, "with_the_guest_left_where_that_cut_finds_it": "the same form"}, "structure": {"about": "The lowest form at the boundary, relaxed in r²SCAN, in Å, from the guest outwards. The boundary is normal to z.", "cell": [[9.452, 0.0, 0.0], [4.726, 9.186, 0.0], [0.0, 0.0, 26.369]], "atoms": "H 0.00 0.00 0.00; Mo -1.47 0.95 -0.89; Mo -1.02 -1.67 0.51; Mo 0.33 -1.25 -1.60; Mo -0.36 0.81 1.86; Mo 1.69 0.94 -0.90; Mo 2.12 -1.67 0.51; Mo 0.88 -1.44 2.63; Mo 0.07 3.10 -0.56; Mo 2.83 0.78 1.76; Mo 0.20 1.46 -3.13; Mo -2.84 -1.22 -1.57; Mo 1.26 2.97 1.57; Mo -2.27 -1.44 2.62; Mo -1.90 2.97 1.57; Mo 0.55 -3.85 0.41; Mo -1.34 -0.68 -3.67; Mo -3.48 0.79 1.76; Mo 3.47 -1.22 -1.57; Mo 1.82 -0.68 -3.68; Mo -1.28 -3.41 -2.02; Mo 1.87 -3.41 -2.02; Mo -3.09 3.09 -0.57; Mo 1.07 1.26 4.10; Mo 3.21 3.09 -0.56; Mo -4.19 -1.64 0.51; Mo -2.95 1.46 -3.14; Mo -2.61 -3.83 0.40; Mo -1.38 3.66 -2.61; Mo -0.65 -3.59 2.98; Mo -2.08 1.25 4.10; Mo -0.58 -0.88 4.68; Mo 3.35 1.46 -3.13; Mo 1.77 3.66 -2.61; Mo 4.83 0.94 -0.88; Mo -0.50 3.46 3.63; Mo 0.24 -2.85 -4.21; Mo 2.50 -3.59 2.99; Mo 2.57 -0.88 4.68; Mo 4.40 2.97 1.57; Mo 2.65 3.45 3.63; Mo -1.35 2.03 -5.28; Mo -4.49 -0.68 -3.67; Mo 0.23 -0.13 -5.84; Mo -2.91 -2.84 -4.21; Mo 1.80 2.03 -5.28; Mo -4.43 -3.41 -2.01; Mo 4.22 1.25 4.10; Mo -3.80 -3.59 2.98; Mo -3.73 -0.88 4.68; Mo 0.99 -3.07 5.21; Mo -5.42 -1.44 2.63; Mo 0.23 4.19 -4.76; Mo -2.16 -3.07 5.21; Mo -2.92 -0.13 -5.84; Mo -0.55 1.80 6.28; Mo 4.92 3.66 -2.61; Mo 3.39 -0.13 -5.84; Mo -1.34 -2.29 -6.36; Mo 1.01 -0.36 6.83; Mo -5.76 -3.83 0.41; Mo 1.81 -2.29 -6.36; Mo 2.60 1.80 6.28; Mo 1.02 3.97 5.74; Mo -2.14 -0.36 6.83; Mo 3.38 4.19 -4.76; Mo -2.13 3.97 5.74; Mo -3.70 1.80 6.28; Mo 4.95 2.03 -5.28; Mo 5.80 3.45 3.62; Mo -0.56 -2.52 7.35; Mo 0.22 2.58 -7.45; Mo -6.06 -2.84 -4.21; Mo 4.16 -0.35 6.83; Mo -5.31 -3.07 5.21; Mo -1.33 0.44 -7.97; Mo -4.49 -2.29 -6.36; Mo 4.17 3.97 5.74; Mo 1.83 0.44 -7.97; Mo 2.59 -2.52 7.35; Mo 0.22 -4.45 -6.92; Mo -2.93 2.58 -7.45; Mo 3.37 2.58 -7.45; Mo -3.71 -2.52 7.35; Mo 0.25 -1.76 -8.51; Mo -2.93 -4.44 -6.92; Mo 1.02 2.34 8.44; Mo -0.56 0.18 8.99; Mo -2.13 2.34 8.44; Mo 6.53 4.19 -4.76; Mo -0.55 4.51 7.91; Mo -4.48 0.44 -7.97; Mo -2.90 -1.76 -8.51; Mo 3.41 -1.76 -8.51; Mo 2.59 0.18 8.99; Mo 2.60 4.51 7.91; Mo 4.17 2.34 8.43; Mo -3.72 0.18 8.99; Mo 1.01 -1.98 9.52; Mo -2.14 -1.98 9.52; Mo -1.41 -3.88 -9.11; Mo 1.74 -3.88 -9.11; Mo -1.42 3.11 -9.57; Mo 1.73 3.11 -9.57; Mo -6.08 -4.44 -6.92; Mo 0.33 0.97 -10.20; Mo -2.82 0.97 -10.20; Mo -1.20 -1.17 -10.54; Mo 5.75 4.51 7.91; Mo 1.95 -1.17 -10.54; Mo 3.48 0.97 -10.20; Mo -0.53 -4.13 10.05; Mo -4.56 -3.88 -9.11; Mo -0.53 2.85 10.58; Mo -5.29 -1.98 9.52; Mo 4.88 3.11 -9.57; Mo 0.95 0.73 11.18; Mo 2.62 2.85 10.57; Mo -2.20 0.73 11.18; Mo -4.35 -1.17 -10.54; Mo -3.68 -4.13 10.05; Mo -0.63 -1.47 11.64; Mo 4.11 0.73 11.18; Mo -0.08 -3.40 -11.50; Mo 2.52 -1.47 11.64; Mo -0.03 3.58 -11.63; Mo -3.78 -1.47 11.64; Mo 5.77 2.85 10.57; Mo -3.23 -3.40 -11.50; Mo 3.12 3.58 -11.63; Mo 0.76 -1.02 -12.67; Mo -6.83 -4.13 10.05; Mo 1.12 -3.62 12.27; Mo -0.87 1.19 -12.80; Mo -2.39 -1.02 -12.67; Mo -2.03 -3.62 12.27; Mo 2.28 1.19 -12.80; Mo 1.16 3.42 12.61; Mo -1.99 3.42 12.61; Mo 3.91 -1.02 -12.67; Mo -4.02 1.19 -12.80; Mo -6.38 -3.40 -11.50; Mo 6.27 3.58 -11.63; Mo 4.31 3.42 12.61; Mo -5.18 -3.62 12.27"}, "run_times": ["relaxations with the learned potential PET-MAD, which propose the guest's sites, 3 runs (128 to 144 atoms): 63 to 135 s each on 16 vCPUs (AMD EPYC, Intel Xeon).", "r²SCAN relaxation, 14 runs (128 to 145 atoms): 151 to 1,089 s each on 8 vCPUs (AMD EPYC, Intel Xeon).", "r²SCAN single point, with a search for lower electronic states, in the DFT code, 6 runs (128 to 145 atoms): 35 to 111 s each on one H200.", "PBEsol stresses of the perfect crystal, for its lattice, in the DFT code (1 atoms): 5 s on 16 vCPUs (AMD EPYC).", "PBEsol single point, with a search for lower electronic states, in the DFT code, 5 runs (129 to 145 atoms): 26 to 43 s each on one H200.", "PBEsol single point, with a search for lower electronic states, in the DFT code (128 atoms): 269 s on 16 vCPUs (AMD EPYC).", "RPBE stresses of the perfect crystal, for its lattice, in the DFT code (1 atoms): 4 s on 16 vCPUs (AMD EPYC).", "RPBE single point, with a search for lower electronic states, in the DFT code, 5 runs (129 to 145 atoms): 21 to 42 s each on one H200.", "RPBE single point, with a search for lower electronic states, in the DFT code (128 atoms): 164 s on 16 vCPUs (AMD EPYC).", "r²SCAN single point, with a search for lower electronic states, in the DFT code, 6 runs (144 to 145 atoms): 933 to 1,688 s each on 16 vCPUs (AMD EPYC, Intel Xeon).", "r²SCAN relaxation, 6 runs (144 to 145 atoms): 16 to 22 s each on one H200."]}